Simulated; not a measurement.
{"reaction": "Ru(EtCp)(dmpd) + C6H5OH → Ru(OC6H5)(EtCp) + Hdmpd", "site": "C6H5OH stands for a phenolic hydroxyl. The surface is an oxidised carbon mask, or a resist.", "what": "Exchange. It breaks Ru–C and H–O, and makes Ru–O and H–C.", "abbreviations": {"dmpd": "2,4-dimethylpentadienyl, C7H11", "Hdmpd": "2,4-dimethyl-1,3-pentadiene, C7H12", "EtCp": "ethylcyclopentadienyl, C7H9"}, "about": "In area-selective deposition, unwanted growth often starts at a few sites or flaws of the surface that should stay bare. This is one first reaction at such a site, of a precursor, a fragment of one, an inhibitor, a co-reactant or a by-product. The second reactant is a small molecule that stands for one site of a surface, and its other groups only cap the bonds that would go on into the solid. It's free in the gas, so it lacks the solid's stiffness, crowding and neighbouring sites, and a cap that bends round and binds can set a value or a trend. Each molecule is taken as a monomer, though some dimerise, as many of Al's do. The entropies and rates are those of two free molecules, so they don't give a chance of sticking to a surface. The reaction was listed by rule, so the same pair may react faster in another way, and its molecules may never have been made. A complex may be held by a cap, and needn't be the lowest. Formulas show which atoms were joined at the start, and no multiple bonds.", "method": {"program": "PySCF 2.15.1, in Gaussian basis sets with density fitting. Elements beyond Kr have scalar-relativistic core potentials, and lighter ones no relativity.", "search": "The learned potential OrbMol-v2 searched each molecule's shapes, conformers and spins. It sought the path from random guesses with the bonds half made, and by drawing the free molecules together, and followed each saddle down on both sides. Isomers of one complex are taken to interconvert freely.", "structures": "The lowest few forms of each molecule and the lowest path's saddles were relaxed in ωB97X-D3(BJ), in def2-TZVP with def2-SVP on C and H. So were that path's intermediates, and the reactants' complex and the deepest one where the potential binds them by over 34 kJ/mol, in one whole spin. That functional also gave the harmonic vibrations (by finite differences), the dipoles, the Mayer bond orders and the Hirshfeld charges, whose free atoms are spherical, spin-restricted Hartree–Fock ones.", "energies": "Single points on those structures in def2-TZVPD, with no counterpoise correction. ωB97M-V is the main method, and each molecule has the spin that is lowest in it. Open shells are unrestricted, and so is a singlet saddle, pair's complex or molecule with a partly filled d shell, where ωB97X-D3(BJ) finds that lower. Those states were tested for stability only in that functional, from which the others start. The d⁰ molecules of Cr, Ru and Os were tested too, unless a doubt says otherwise, but are taken as open shells only where all four functionals prefer that by 8 kJ/mol or more, since exact exchange favours it. Other singlet molecules are restricted and untested. r²SCAN has no exact exchange, and usually puts barriers too low. Spin–orbit coupling is left out, but for the levels of free O, OH and halogen atoms, which are from separate first-order PBE0 runs in our DFT code.", "thermal_terms": "Ideal gases at 1 bar, of rigid rotors with unscaled harmonic vibrations, each in one conformer. The entropy of modes under about 100 cm⁻¹ is damped by Grimme's formula. All the methods share these terms.", "rates": "Transition-state theory from the free reactants over each saddle, with Eckart's tunnelling. That is in series with their meeting, as hard spheres 5 Å across, and with the products' parting, by detailed balance with such a meeting (or for a single product, with its falling apart at kT/h). They're forward rates, in the limit of high pressure, with any complex in a steady state. An error of 10 kJ/mol changes one eightfold at 300 °C. The shared entropies' error can be tenfold too, and isn't in the spread."}, "known_errors": ["Against measurements on small molecules, ωB97M-V missed three of our five marks. Its reaction enthalpies are off by 7 kJ/mol on average (8%) in 27 cases with no transition metal, which passed, and by 20 (24%) in 14 with one, which missed. Its 16 rates of abstraction are off threefold on average, which passed. Its 12 other rates are off twentyfold, and their changes between like cases by 106%, which missed. The worst are its only two of transition metals: Ti(NMe2)4 with NH3 is ten million times too slow, for no known reason, and Fe(CO)4 with H2, which changes spin, 20,000 times too fast. Its 20 activation energies are off by 7 kJ/mol (42%), which missed. In that order CCSD(T), which lacks that Ti case, is off by 6%, 16%, elevenfold, eightfold and 21%. Four more cases have no calculated rate. Nearly all the rates are of silanes and germanes, and none is of Mo, W, Ru, Rh or Ir, nor of an exchange between centres, a silylation, an addition to an oxo or a transfer of O.", "In 47 random cases with a rate, most of them small, a separate search from other random starts gave one over ten times higher in 1 (2%), by 300,000 times, and over ten times lower in 2.", "DFT refines only the potential's lowest saddle for a stage, unless that fails. ", "No site's model was checked against a measurement on a surface. So a small difference between two sites may be chance."], "molecules": {"Ru(EtCp)(dmpd)": {"spin": "singlet", "reacting_bonds": ["Ru–C 2.13 Å, order 0.51; summed over that group's 5 donor atoms, 2.96"], "charges_e": ["Ru +0.34"], "dipole_D": 1.03, "symmetry_number": 1}, "C6H5OH": {"spin": "singlet", "reacting_bonds": ["H–O 0.96 Å, order 0.96"], "dipole_D": 1.35, "symmetry_number": 1}, "Ru(OC6H5)(EtCp)": {"spin": "singlet", "reacting_bonds": ["Ru–O 2.03 Å, order 0.56"], "charges_e": ["Ru +0.33"], "dipole_D": 2.8, "symmetry_number": 1}, "Hdmpd": {"spin": "singlet", "reacting_bonds": ["H–C 1.10 Å, order 0.96"], "dipole_D": 0.53, "symmetry_number": 1}}, "reaction_enthalpy_at_298_K_kJ_mol": {"ωB97M-V": 141.0, "PW6B95-D3(BJ)": 135.5, "PBE0-D3(BJ)": 145.8, "r²SCAN-D4": 135.2, "range": "10.6 kJ/mol, 8% of their mean size", "signs": "agree"}, "of_which_zero_point_kJ_mol": -8.0, "reaction_entropy_at_298_K_J_mol_K": 39.6, "ωB97M-V_reaction_free_energy_at_1_bar_kJ_mol": {"100 °C": 126.8, "200 °C": 123.7, "300 °C": 120.7, "400 °C": 117.9}, "paths": [{"whole_spin": "singlet", "tries": 248, "path": "The lowest found. A lower one may exist.", "stages": [{"saddle_between": "the reactants' complex and the products' complex, by descents on the potential, whose saddle is like this one", "imaginary_mode_cm-1": "1351i", "enthalpy_over_the_free_reactants_at_298_K_kJ_mol": {"ωB97M-V": 68.3, "PW6B95-D3(BJ)": 68.6, "PBE0-D3(BJ)": 59.9, "r²SCAN-D4": 41.6, "range": "27.0 kJ/mol, 45% of their mean size", "signs": "agree"}, "of_which_zero_point_kJ_mol": -11.0, "entropy_at_298_K_J_mol_K": -193.1, "parting": ["Ru–C 2.12 Å, order 0.51; summed over that group's 5 donor atoms, 1.93", "H–O 1.19 Å, order 0.44"], "forming": ["Ru–O 2.12 Å, order 0.28", "H–C 1.41 Å, order 0.53"], "charge_on_the_first_reactants_atoms_e": 0.1, "structure_Å": "Ru 0.00 0.00 0.00; C 0.27 -1.63 1.39; H 0.83 -2.53 1.09; H -0.71 -1.84 1.81; C 1.05 -0.50 1.77; C 2.56 -0.59 1.79; H 2.90 -0.82 2.82; H 3.03 0.36 1.49; H 2.92 -1.39 1.13; C 0.44 0.78 2.03; H 1.15 1.62 1.98; C -0.86 1.15 2.48; C -1.89 0.29 2.89; H -2.77 0.77 3.35; H -1.64 -0.70 3.28; C -1.18 2.63 2.42; H -1.19 3.04 3.44; H -2.18 2.78 1.99; H -0.45 3.18 1.82; C -2.69 1.86 -2.06; H -2.76 1.75 -0.96; H -3.71 1.85 -2.47; H -2.25 2.84 -2.28; C -1.87 0.72 -2.65; H -1.78 0.84 -3.74; H -2.39 -0.24 -2.49; C -0.48 0.60 -2.08; C 0.28 1.63 -1.47; H -0.04 2.66 -1.34; C 1.53 1.06 -1.04; H 2.34 1.60 -0.55; C 1.55 -0.32 -1.42; H 2.37 -1.02 -1.27; C 0.29 -0.62 -2.06; H 0.00 -1.57 -2.50; O -2.07 -0.28 0.40; H -2.20 -0.01 1.55; C -2.88 -1.30 0.01; C -2.37 -2.45 -0.61; H -1.30 -2.54 -0.76; C -3.25 -3.47 -1.01; H -2.84 -4.36 -1.49; C -4.62 -3.35 -0.80; H -5.30 -4.15 -1.11; C -5.12 -2.20 -0.17; H -6.20 -2.10 0.00; C -4.26 -1.18 0.22; H -4.64 -0.27 0.70"}], "lowest_complexes_found": [{"what": "the reactants' complex", "enthalpy_over_the_free_reactants_at_298_K_kJ_mol": {"ωB97M-V": -40.3, "PW6B95-D3(BJ)": -40.0, "PBE0-D3(BJ)": -38.5, "r²SCAN-D4": -37.8, "range": "2.5 kJ/mol, 6% of their mean size", "signs": "agree"}, "entropy_at_298_K_J_mol_K": -180.4, "parting": ["Ru–C 2.14 Å, order 0.51; summed over that group's 5 donor atoms, 2.96", "H–O 0.98 Å, order 0.89"], "forming": ["Ru–O 3.55 Å, order 0.00", "H–C 2.41 Å, order 0.03"], "charge_on_the_first_reactants_atoms_e": 0.07}]}], "rates": {"°C": [100, 200, 300, 400], "log10_rate_constant_cm3_per_molecule_and_s": {"ωB97M-V": [-27.4, -24.2, -22.7, -21.8], "PW6B95-D3(BJ)": [-26.7, -24.2, -22.8, -21.8], "PBE0-D3(BJ)": [-28.0, -23.8, -22.0, -21.1], "r²SCAN-D4": [-26.5, -22.6, -20.5, -19.7], "range": [1.5, 1.6, 2.3, 2.1]}, "ωB97M-V_log10_chance_per_collision": [-17.8, -14.6, -13.3, -12.3], "ωB97M-V_limited_at_300_°C_by": "a saddle", "ωB97M-V_tunnelling_factor_at_the_highest_saddle": [1.0, 1.0, 1.0, 1.0]}, "doubts": ["Some of these results are doubtful; see the notes after them."], "notes_on_the_results": {"doubts": ["In the product the new group has bent back and binds the metal again (Ru–C 2.29 Å, order 0.21; Ru–C 2.29 Å, order 0.36), which lowers its enthalpy and entropy. A surface may not allow that, unless it's by a neighbouring group of the site itself.", "On the potential the singlet saddle's descent towards the reactants stops in a strained form, about 41 kJ/mol over them. The way between the two wasn't sought, so the barrier may be higher."]}, "run_times": ["search over shapes, conformers and spins, with the learned potential OrbMol-v2, 2 runs (29 to 35 atoms): 247 to 311 s each on 16 vCPUs (AMD EPYC).", "ωB97X-D3(BJ) relaxations and vibrations, and single points in four functionals, in PySCF, 2 runs (29 to 35 atoms): 6,965 to 7,988 s each on 16 vCPUs (AMD EPYC, Intel Xeon).", "search over shapes, conformers and spins, with the learned potential OrbMol-v2, 2 runs (13 to 19 atoms): 37 to 59 s each on 4 vCPUs (AMD EPYC).", "ωB97X-D3(BJ) relaxations and vibrations, and single points in four functionals, in PySCF (13 atoms): 454 s on 4 vCPUs (Intel Xeon).", "ωB97X-D3(BJ) relaxations and vibrations, and single points in four functionals, in PySCF (19 atoms): 554 s on 8 vCPUs (AMD EPYC).", "search for a reaction's path, with the learned potential OrbMol-v2 (48 atoms): 6,482 s on 16 vCPUs (AMD EPYC).", "ωB97X-D3(BJ) saddle search and vibrations, and single points in four functionals, in PySCF (48 atoms): 14,116 s on 32 vCPUs (Intel Xeon).", "ωB97X-D3(BJ) relaxation of a complex, its vibrations, and single points in four functionals, in PySCF (48 atoms): 15,679 s on 32 vCPUs (AMD EPYC).", "search for a reaction's path, with the learned potential OrbMol-v2 (48 atoms): 2,420 s on 32 vCPUs (Intel Xeon)."]}